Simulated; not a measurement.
{"formula": "La5BiSb4", "space_group": "R-3m", "property": "Bader charges", "method": {"name": "r²SCAN+rVV10, with Bader's analysis of the density", "program": "our DFT code", "known_error": "In our tests on over 100 crystals, our DFT code's and VASP's mean charges of an element differed by 0.01 e in the median, and by about 0.3 e at most, in perchlorates, where our DFT code's match a calculation with all the electrons."}, "notes": ["A Bader charge is not an oxidation state: in a salt it's usually smaller, and in an alloy it also counts how the atoms share the space.", "Our own script averages the atoms' charges, and gives any maximum of the density on a bond between two like atoms of a non-metal or metalloid to those atoms.", "Electrons between the atoms, as in an electride, count as an atom's unless the density has a maximum there.", "The values leave out spin–orbit coupling."], "structure": {"cell": {"a": 4.631, "c": 56.744}, "sites": [["La", "3a", 0, 0, 0], ["La", "6c", 0, 0, 0.2009], ["La", "6c", 0, 0, 0.3996], ["Bi", "3b", 0, 0, 0.5], ["Sb", "6c", 0, 0, 0.0995], ["Sb", "6c", 0, 0, 0.3002]], "relaxed_in": "r²SCAN+rVV10", "starting_structure": "a guess, made by putting other elements into another crystal's structure, and relaxing or resizing it with learned potentials"}, "values": {"mean_charges_e": {"La": 1.59, "Bi": -1.53, "Sb": -1.61}, "mean_basin_volumes_Å3": {"La": 24.6, "Bi": 46.8, "Sb": 45.4}}, "ground_state": {"method": "r²SCAN+rVV10", "program": "our DFT code", "energy_above_hull_meV_per_atom": 0, "magnetic_order": "none"}, "notes_on_the_results": {"notes": ["The remaining notes are on the crystal's structure and ground state.", "Spin–orbit coupling takes the ground state's density of states at the Fermi level from 0.08 to 0.13 per eV per atom."]}, "run_times": {"this_property": ["Our DFT code, r²SCAN+rVV10 single point with Bader charges (10 atoms, 289 k-points): 18 s on 16 vCPUs (AMD EPYC)."]}}